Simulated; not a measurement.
{"material": "Pa-3 SrN₂O₆(100) on Fd-3m Si(100)", "family": "junctions of semiconductors and insulators", "design": {"substrate": "Si", "film": "SrN2O6", "fit": 1}, "method": "One abrupt interface between two stoichiometric slabs in vacuum, at 0 K, with the film strained to the substrate. Indices are on the axes of each space group's standard setting. Each crystal was relaxed beforehand in r²SCAN+rVV10 in VASP. The learned potential PET-MAD ranked its faces and endings, and with D3 chose the arrangement, and but for magnetic metals and some other magnets set the film's thinning and inner displacements and each slab's far face, which DFT holds as they are. r²SCAN+rVV10 in our DFT code (PAW, 480 eV, dipole correction) relaxed up to 6 Å on each side of the interface, and the same atoms of each slab alone, for up to three pairs of endings. The values are those of the pair with the highest work of separation less the cost of its two cuts, which is the potential's less what the bare slabs gain in DFT. Band edges are those of the unstrained bulk crystals in HSE06, plus any spin–orbit shift from r²SCAN in VASP, lined up by the atoms' potentials in each slab's middle, and followed to the interface along any field there.", "check_against_measurements": {"summary": "The valence offsets were compared with published measurements on 103 pairs, whatever face was measured, and the conduction offsets on 40, many of them derived from measured gaps. They were 0.91 and 0.93 eV off (root mean square). Half of the valence offsets were within 0.38 eV, but 19 missed by over 1 eV, and the worst by 3.9 eV. Sorted afterwards, those with a face that is said to be made neutral by a partly filled plane, or with a warning of a field, did no better than predicting no change, and those with a gap of over 6 eV were about 1.2 eV off. The work and the dipole are unchecked. About a fifth of the library was added after this comparison: most of its magnets, ordered alloys and semimetals, every crystal of over 24 atoms, and those with Pr, Nd or a noble gas.", "properties": {"valence offset": {"bar": "missed, with a mean error in a change of 0.92 eV, against a bar of 0.35 and 1.76 for predicting no change", "least_change_taken_as_resolved": "0.95 eV"}, "conduction offset": {"bar": "missed, with a mean error in a change of 0.70 eV, against a bar of 0.35 and 1.42 for predicting no change", "least_change_taken_as_resolved": "0.95 eV"}}}, "known_limit": "Our DFT code often warns that a k-mesh, which is shifted off Γ, lacks the crystal's symmetry. For 107 bulk crystals with that warning, the HSE06 gaps were within 0.1 eV of VASP's. Its effect on the slabs is untested.", "warnings": ["Only those faces of SrN₂O₆ that have small cells were tried, so it may have one of lower energy.", "Nothing tests how far the two crystals would react in time, or whether this interface could be grown. Other faces, endings or oxygen contents can give very different values."], "caution": "Some of these results are doubtful; see the notes after them.", "substrate": {"formula": "Si", "space_group": "Fd-3m", "lattice_lengths_A": [5.431, 5.431, 5.431], "face": "(100)", "cells_in_the_ending": 1, "outer_planes_before_relaxing": "Si, Si at 1.4 Å, Si at 2.7 Å", "hse06_gap_eV": 1.12, "r2scan_rvv10_gap_without_spin_orbit_coupling_eV": 0.72, "spin_orbit_coupling_included": false, "bare_ionisation_energy_eV": 5.37, "bare_electron_affinity_eV": 4.25}, "film": {"formula": "SrN2O6", "space_group": "Pa-3", "lattice_lengths_A": [7.684, 7.684, 7.684], "face": "(100)", "cells_in_the_ending": 1, "outer_planes_before_relaxing": "O₄, N₂ at 0.5 Å, Sr₂O₂ at 1.7 Å, O₂ at 1.9 Å", "on_the_relaxed_bare_face": "each element's outermost atom lies at a depth of 0.0 Å for O, 0.6 Å for N and 1.9 Å for Sr", "note": "The lattice lengths are the unstrained crystal's, and the bare levels the strained film's.", "hse06_gap_eV": 5.78, "r2scan_rvv10_gap_without_spin_orbit_coupling_eV": 4.31, "spin_orbit_coupling_included": true, "bare_ionisation_energy_eV": 9.71, "bare_electron_affinity_eV": 3.92}, "fit": "1 cell of SrN₂O₆(100) on 4 of Si(100), with [010] along [011], in 59.0 Å² and 166 atoms; the film is strained by +0.0% and +0.0% in the plane and +0.6% along its normal", "values": {"valence_offset_eV": -4.68, "conduction_offset_eV": -0.01, "work_of_separation_J_per_m2": 1.3, "shortest_distance_across_A": 1.59, "interface_dipole_eV": -0.34, "alignment": "between types I and II, as the two conduction edges are nearly level"}, "standard_errors": {}, "definitions": {"valence_offset_eV": "The film's valence edge less the substrate's.", "conduction_offset_eV": "The film's conduction edge less the substrate's.", "work_of_separation_J_per_m2": "The energy to part the interface into two relaxed slabs, with the film still strained.", "shortest_distance_across_A": "The shortest distance between an atom of the substrate and one of the film.", "interface_dipole_eV": "How far joining raises the film's levels against the substrate's, from where a common vacuum level puts them."}, "search": ["the learned potential PET-MAD, with D3's dispersion, relaxed 32 placings, and has a work of separation of 1.50 J/m² for this one", "Si ends, before relaxing and in one cell of its face, in Si, Si at 1.4 Å, Si at 2.7 Å", "SrN₂O₆ ends, before relaxing and in one cell of its face, in O₄, N₂ at 0.5 Å, Sr₂O₂ at 1.7 Å, O₂ at 1.9 Å", "the far face of Si, away from the interface, is capped with hydrogen, which the count of atoms includes"], "other_endings": [], "bonding": "shortest distance across 1.59 Å (O–Si, the film's atom first); contacts within 1.17 times their covalent radii and 0.7 Å of both atoms' shortest: O–Si 5.1 per nm² at 1.59–1.85 Å, Sr–Si 1.7 per nm² at 3.32 Å", "structure": {"cell_A": [[7.681, 0.0, 0.0], [0.0, 7.681, 0.0], [0.0, 0.0, 57.6]], "symbols": "Si Si Si Si Si Si Si Si Si Si Si Si Si Si Si Si Si H H Si Si Si Si Si Si Si Si Si Si Si Si Si Si Si Si Si H H Si Si Si Si Si Si Si Si Si Si Si Si Si Si Si Si Si H H Si Si Si Si Si Si Si Si Si Si Si Si Si Si Si Si Si H H O O O O N N O O Sr Sr O O N N O O O O O O O O N N O O Sr Sr O O N N O O O O O O O O N N O O Sr Sr O O N N O O O O O O O O N N O O Sr Sr O O N N O O O O O O O O N N O O Sr Sr O O N N O O O O", "substrate_atoms": 76, "positions_from_the_learned_potential_A": [[1.92, 2.22, 8.19], [7.68, 1.9, 9.48], [0.0, 7.66, 10.84], [1.92, 0.0, 12.19], [1.92, 1.92, 13.55], [0.0, 1.92, 14.9], [0.0, 0.0, 16.26], [1.92, 0.0, 17.62], [1.92, 1.92, 18.98], [0.0, 1.92, 20.34], [0.0, 0.0, 21.69], [1.92, 0.0, 23.05], [1.92, 1.92, 24.41], [7.67, 1.9, 25.72], [7.65, 0.05, 27.14], [1.9, 7.66, 28.49], [2.49, 1.91, 29.76], [1.91, 3.69, 7.96], [1.92, 1.66, 6.82], [1.92, 6.06, 8.19], [7.68, 5.74, 9.48], [0.0, 3.82, 10.84], [1.92, 3.84, 12.19], [1.92, 5.76, 13.55], [0.0, 5.76, 14.9], [0.0, 3.84, 16.26], [1.92, 3.84, 17.62], [1.92, 5.76, 18.98], [0.0, 5.76, 20.34], [0.0, 3.84, 21.69], [1.92, 3.84, 23.05], [1.92, 5.76, 24.41], [7.67, 5.76, 25.81], [7.64, 3.76, 27.1], [1.89, 3.81, 28.43], [1.17, 5.7, 29.63], [1.91, 7.53, 7.96], [1.92, 5.5, 6.82], [5.76, 2.22, 8.19], [3.84, 1.9, 9.48], [3.84, 7.66, 10.84], [5.76, 0.0, 12.19], [5.76, 1.92, 13.55], [3.84, 1.92, 14.9], [3.84, 0.0, 16.26], [5.76, 0.0, 17.62], [5.76, 1.92, 18.98], [3.84, 1.92, 20.34], [3.84, 0.0, 21.69], [5.76, 0.0, 23.05], [5.76, 1.92, 24.41], [3.85, 1.91, 25.83], [3.86, 7.6, 27.17], [5.79, 7.6, 28.61], [5.01, 1.93, 29.62], [5.75, 3.69, 7.96], [5.76, 1.66, 6.82], [5.76, 6.06, 8.19], [3.84, 5.74, 9.48], [3.84, 3.82, 10.84], [5.76, 3.84, 12.19], [5.76, 5.76, 13.55], [3.84, 5.76, 14.9], [3.84, 3.84, 16.26], [5.76, 3.84, 17.62], [5.76, 5.76, 18.98], [3.84, 5.76, 20.34], [3.84, 3.84, 21.69], [5.76, 3.84, 23.05], [5.76, 5.76, 24.41], [3.84, 5.77, 25.72], [3.85, 3.92, 27.13], [5.77, 3.9, 28.54], [6.4, 5.72, 30.03], [5.75, 7.53, 7.96], [5.76, 5.5, 6.82], [7.52, 1.01, 50.78], [7.29, 4.93, 50.69], [5.76, 7.44, 50.59], [1.34, 3.64, 50.45], [0.22, 4.04, 50.1], [6.84, 0.18, 50.17], [7.36, 3.5, 49.07], [7.27, 7.44, 49.04], [5.49, 5.46, 48.83], [1.52, 1.6, 48.8], [3.19, 7.02, 48.86], [3.87, 3.11, 48.84], [2.74, 6.59, 47.77], [4.31, 2.72, 47.73], [5.25, 3.33, 47.18], [1.79, 7.16, 47.2], [3.82, 1.73, 47.16], [3.26, 5.58, 47.24], [7.12, 5.56, 46.76], [7.64, 1.77, 46.6], [1.46, 3.33, 46.67], [5.63, 7.12, 46.61], [0.47, 2.8, 46.12], [6.64, 6.55, 46.15], [7.68, 3.31, 45.08], [7.17, 6.96, 45.1], [5.46, 1.62, 44.97], [1.62, 5.45, 44.97], [3.23, 7.6, 44.85], [3.75, 3.96, 44.86], [2.82, 0.42, 43.77], [4.32, 4.28, 43.79], [1.77, 0.01, 43.25], [5.18, 3.52, 43.29], [4.04, 5.36, 43.22], [3.49, 1.33, 43.22], [7.32, 1.32, 42.85], [0.22, 5.36, 42.85], [5.6, 0.03, 42.82], [1.35, 3.52, 42.8], [0.49, 4.27, 42.29], [6.66, 0.42, 42.29], [7.59, 3.95, 41.22], [7.07, 7.61, 41.21], [5.47, 5.45, 41.11], [1.62, 1.62, 41.11], [3.35, 6.96, 41.01], [3.84, 3.31, 41.01], [2.76, 6.66, 39.94], [4.26, 2.82, 39.93], [5.31, 3.22, 39.4], [1.9, 7.39, 39.42], [3.61, 1.92, 39.35], [3.01, 5.57, 39.38], [6.88, 5.55, 38.99], [7.43, 1.91, 39.0], [1.47, 3.2, 38.95], [5.73, 7.4, 38.93], [0.41, 2.81, 38.43], [6.6, 6.64, 38.43], [7.68, 3.31, 37.35], [7.17, 6.96, 37.37], [5.46, 1.62, 37.25], [1.62, 5.45, 37.25], [3.43, 7.56, 37.0], [3.73, 3.82, 36.98], [2.87, 0.36, 35.99], [4.27, 4.26, 35.95], [1.84, 7.5, 35.52], [5.32, 3.72, 35.51], [3.78, 5.24, 35.35], [3.33, 1.39, 35.45], [7.04, 1.4, 35.04], [0.02, 5.28, 34.94], [5.61, 7.46, 34.98], [1.49, 3.7, 34.87], [0.49, 4.27, 34.39], [6.57, 0.4, 34.48], [7.63, 3.82, 33.34], [7.06, 7.68, 33.39], [5.51, 5.41, 33.36], [1.57, 1.53, 33.47], [2.97, 6.26, 32.88], [4.41, 3.02, 32.93], [2.03, 6.32, 32.12], [4.73, 2.02, 32.3], [5.62, 2.2, 31.31], [1.95, 1.94, 31.24], [4.29, 0.91, 32.49], [2.21, 5.52, 31.06]], "relaxed_positions_A": [[1.92, 2.22, 8.19], [7.68, 1.9, 9.48], [0.0, 7.66, 10.84], [1.92, 0.0, 12.19], [1.92, 1.92, 13.55], [0.0, 1.92, 14.9], [0.0, 0.0, 16.26], [1.92, 0.0, 17.62], [1.92, 1.92, 18.98], [0.0, 1.92, 20.34], [0.0, 0.0, 21.69], [1.92, 0.0, 23.05], [1.92, 1.92, 24.41], [7.68, 1.91, 25.72], [7.66, 0.07, 27.15], [1.9, 7.71, 28.51], [2.5, 1.98, 29.76], [1.91, 3.69, 7.96], [1.92, 1.66, 6.82], [1.92, 6.06, 8.19], [7.68, 5.74, 9.48], [0.0, 3.82, 10.84], [1.92, 3.84, 12.19], [1.92, 5.76, 13.55], [0.0, 5.76, 14.9], [0.0, 3.84, 16.26], [1.92, 3.84, 17.62], [1.92, 5.76, 18.98], [0.0, 5.76, 20.34], [0.0, 3.84, 21.69], [1.92, 3.84, 23.05], [1.92, 5.76, 24.41], [7.67, 5.78, 25.81], [7.66, 3.78, 27.1], [1.9, 3.86, 28.44], [1.15, 5.76, 29.63], [1.91, 7.53, 7.96], [1.92, 5.5, 6.82], [5.76, 2.22, 8.19], [3.84, 1.9, 9.48], [3.84, 7.66, 10.84], [5.76, 0.0, 12.19], [5.76, 1.92, 13.55], [3.84, 1.92, 14.9], [3.84, 0.0, 16.26], [5.76, 0.0, 17.62], [5.76, 1.92, 18.98], [3.84, 1.92, 20.34], [3.84, 0.0, 21.69], [5.76, 0.0, 23.05], [5.76, 1.92, 24.41], [3.85, 1.93, 25.84], [3.87, 7.62, 27.19], [5.8, 7.61, 28.62], [4.99, 1.97, 29.57], [5.75, 3.69, 7.96], [5.76, 1.66, 6.82], [5.76, 6.06, 8.19], [3.84, 5.74, 9.48], [3.84, 3.82, 10.84], [5.76, 3.84, 12.19], [5.76, 5.76, 13.55], [3.84, 5.76, 14.9], [3.84, 3.84, 16.26], [5.76, 3.84, 17.62], [5.76, 5.76, 18.98], [3.84, 5.76, 20.34], [3.84, 3.84, 21.69], [5.76, 3.84, 23.05], [5.76, 5.76, 24.41], [3.85, 5.8, 25.72], [3.86, 3.95, 27.13], [5.8, 3.95, 28.53], [6.39, 5.75, 30.03], [5.75, 7.53, 7.96], [5.76, 5.5, 6.82], [7.53, 0.78, 50.64], [7.3, 4.7, 50.54], [5.77, 7.2, 50.44], [1.35, 3.41, 50.31], [0.23, 3.8, 49.95], [6.85, -0.05, 50.03], [7.37, 3.27, 48.92], [7.28, 7.2, 48.9], [5.5, 5.22, 48.69], [1.53, 1.36, 48.65], [3.2, 6.78, 48.71], [3.88, 2.88, 48.69], [2.75, 6.35, 47.62], [4.32, 2.49, 47.59], [5.26, 3.1, 47.03], [1.8, 6.93, 47.06], [3.82, 1.49, 47.02], [3.27, 5.35, 47.09], [7.13, 5.33, 46.61], [7.65, 1.53, 46.45], [1.47, 3.1, 46.52], [5.63, 6.89, 46.46], [0.48, 2.57, 45.97], [6.65, 6.31, 46.0], [7.69, 3.07, 44.93], [7.18, 6.72, 44.95], [5.47, 1.38, 44.83], [1.63, 5.22, 44.83], [3.24, 7.36, 44.71], [3.76, 3.72, 44.71], [2.83, 0.18, 43.63], [4.33, 4.04, 43.64], [1.78, -0.23, 43.1], [5.19, 3.29, 43.14], [4.05, 5.13, 43.08], [3.5, 1.09, 43.07], [7.33, 1.09, 42.71], [0.23, 5.13, 42.7], [5.61, -0.21, 42.67], [1.36, 3.28, 42.65], [0.5, 4.04, 42.14], [6.67, 0.19, 42.15], [7.6, 3.72, 41.08], [7.08, 7.37, 41.07], [5.48, 5.22, 40.96], [1.63, 1.38, 40.96], [3.36, 6.73, 40.86], [3.85, 3.07, 40.87], [2.77, 6.42, 39.79], [4.27, 2.58, 39.78], [5.32, 2.98, 39.25], [1.91, 7.16, 39.27], [3.62, 1.68, 39.2], [3.02, 5.33, 39.23], [6.89, 5.31, 38.84], [7.44, 1.67, 38.86], [1.48, 2.97, 38.8], [5.74, 7.16, 38.79], [0.42, 2.57, 38.28], [6.61, 6.4, 38.29], [7.69, 3.07, 37.2], [7.18, 6.72, 37.22], [5.47, 1.38, 37.1], [1.63, 5.22, 37.1], [3.45, 7.34, 36.96], [3.75, 3.62, 36.94], [2.86, 0.17, 35.99], [4.32, 4.09, 35.92], [1.81, 7.33, 35.55], [5.39, 3.59, 35.52], [3.8, 5.06, 35.32], [3.31, 1.21, 35.45], [7.06, 1.21, 34.97], [0.03, 5.12, 34.83], [5.59, 7.29, 34.88], [1.48, 3.52, 34.79], [0.47, 4.07, 34.31], [6.58, 0.22, 34.39], [7.57, 3.58, 33.31], [7.07, 7.5, 33.31], [5.47, 5.24, 33.18], [1.63, 1.3, 33.35], [2.94, 6.26, 32.95], [4.32, 2.86, 33.14], [2.08, 6.44, 32.1], [4.67, 2.01, 32.31], [5.41, 2.44, 31.31], [2.06, 2.07, 31.28], [4.35, 0.83, 32.37], [2.14, 5.57, 31.13]], "largest_force_eV_per_A": 0.141}, "notes_on_the_results": {"warnings": ["The joined cell has rearranged, moving an atom of O in SrN₂O₆ by 2.6 Å, and another search could end elsewhere.", "The crystals have begun to react or mix, and the values include that. These atoms have lost at least half of their shortest bonds to their own crystal, and are bonded to the other: 1 O of SrN₂O₆ (from N to Si).", "In the joined cell, through much of the slab of SrN₂O₆, some distances between neighbours have changed by about 0.3 Å beyond any strain, so it may no longer have the structure that is named."]}, "run_times": ["structure search with the learned potential PET-MAD and D3 (166 atoms): 509 s on 16 vCPUs (Intel Xeon).", "r²SCAN+rVV10 potentials and edges of a bulk crystal in our DFT code, 2 runs (2 to 36 atoms): 5 to 6 s each on 16 vCPUs (AMD EPYC, Intel Xeon).", "HSE06 band edges of a bulk crystal in our DFT code (2 atoms): 6 s on 16 vCPUs (Intel Xeon).", "HSE06 band edges of a bulk crystal in our DFT code (36 atoms): 16 s on 60 vCPUs (AMD EPYC).", "r²SCAN+rVV10 relaxation of a slab in our DFT code, 3 runs (76 to 166 atoms): 49 to 648 s each on 16 vCPUs (AMD EPYC).", "r²SCAN+rVV10 single point of a slab in our DFT code, 3 runs (76 to 166 atoms): 44 to 197 s each on 16 vCPUs (AMD EPYC)."]}